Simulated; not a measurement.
{"subject": "Diffusion of N as an interstitial along the Σ5 (310)[001] symmetric tilt boundary of CuAl2 (θ phase)", "series": ["Interstitials diffusing along the Σ5 (310)[001] symmetric tilt boundary of CuAl2 (θ phase), in which the moving element changes", "Diffusion of N as an interstitial along grain boundaries of CuAl2 (θ phase), in which the boundary changes"], "method": "Plane-wave PAW r²SCAN, at a cutoff of 510 eV, with no spin–orbit coupling, zero-point energy, tunnelling or entropy. The periodic cell has 168 sites and one defect, 9.6 Å from its images. Its size is fixed, as are the atoms at its second boundary, 13.4 Å away. The perfect crystal's cell has 96 sites, and meshes that are about as dense. A learned potential proposed the defect's forms and the hops between them, some of several atoms at once, within about 4.5 Å of the boundary. An optimiser of ours then relaxed on r²SCAN's forces the forms that might be lowest, and the forms and saddles of the lowest routes, aiming at 0.03 eV/Å, on 4 k-points and with a Gaussian smearing of 0.25 eV. Those runs had no spin. For some lesser hop it found only a path that stays under the route's top, and no saddle. Hops in which atoms pass from site to site in a ring round the cell, or that take an antisite about half its width from the rest of the defect, were left out. Each relaxed hop was traced from end to end, in steps that move no atom by more than about 1 Å, so a short one may have no points but its ends and its top. No frequencies were calculated. Each energy is a single point on 23 k-points, with a search for lower electronic states, extrapolated from a smearing of 0.15 eV. There the program solves a few k-points and interpolates to the rest, and the search's trials take a coarser mesh. The other methods are such single points on r²SCAN's deciding structures, on 23 k-points, scaled to their own volume of CuAl2: PBEsol (480 eV, lengths × 1.0011) and RPBE (480 eV, lengths × 1.0199). Lengths, charges and moments are r²SCAN's. A route is a chain of hops that carries N on without end, at least partly along the named direction, and its migration barrier is its highest point over that defect's lowest form. Each migration barrier counts from the lowest state in its own cell, so where the boundary binds the mover it can have a higher one than the crystal and still carry more.", "known_errors": "In random cases without a gap, a second search, twice as hard and on another potential, changed the easiest direction's value by 0.03 eV on average (2% of the mean value), and by over 0.1 eV in 4 of 32, and the other direction's by 0.02 eV on average (1% of the mean value), and by over 0.1 eV in 3 of 32. In tests, mostly of metals' grain boundaries, a new search in a cell of about twice the area changed the easiest direction's value by 0.15 eV on average (8% of the mean value), and by over 0.1 eV in 7 of 12, and the other direction's by 0.13 eV on average (6% of the mean value), and by over 0.1 eV in 3 of 11. One ordered boundary or interface at 0 K isn't a real one, which is more disordered and has many routes.", "lab_check": "Too few measurements could be compared to pass or fail our migration barriers in conducting compounds. The mean error of r²SCAN was 1.56 eV for 3 loosely measured activation energies of guests in films of TiN (205% of their size, with all of ours too high). Such measurements disagree widely, and a film may have open gaps between its grains.", "clean_boundary": {"method": "r²SCAN", "crystal": "θ phase", "sigma": 5, "disorientation_deg": 36.87, "energy_J_m2": 0.273, "excess_volume_A": 0.07, "work_of_separation_J_m2": 2.49, "roomiest_hole_radius_A": 1.96, "roomiest_hole_radius_in_the_bulk_A": 1.85, "repeat_in_coincidence_cells": 1, "found_by": "A search of 829 trials on interatomic potentials, ranked by the learned PET-MAD, varied the grains' slide, the boundary's number of atoms and its repeat, at the crystal's composition. r²SCAN relaxed the lowest candidates, and this is the lowest of those that ended soundly, or the simplest that ties with it."}, "in_the_perfect_crystal": [{"defect": "N as an interstitial", "searched": {"PET-MAD": {"starts": 27, "forms": 2, "paths": 62}, "r²SCAN": {"forms": 1, "paths": 1, "further_tops_looked_at": 2}}, "forms": [{"form": "A", "N": {"neighbours_A": {"Al": [1.89, 1.89, 1.89, 1.89]}, "next_atom_beyond_those_A": 3.09, "Voronoi_volume_A3": 10.2}, "over_the_lowest_form_eV": {"r²SCAN": 0.0}}], "main_hops": [{"hop": 1, "between_forms": ["A", "A"], "atoms_that_move_A": [["N", 2.4]], "N_at_the_top": {"neighbours_A": {"Al": [1.88, 1.88, 1.92]}, "next_atom_beyond_those_A": 2.34, "Voronoi_volume_A3": 9.9, "Bader_charge_e": -2.47}, "top_over_its_two_ends_eV": {"r²SCAN": [1.77, 1.77]}, "top_over_the_lowest_form_eV": {"r²SCAN": 1.77}}], "lowest_route_in_any_direction": {"hops_in_a_repeat": 2, "repeat_A": 4.8, "highest_hop": 1, "migration_barrier_eV": {"r²SCAN": 1.77, "PBEsol": 1.55, "RPBE": 1.49}}}], "at_the_boundary": [{"defect": "N as an interstitial", "searched": {"PET-MAD": {"starts": 212, "forms": 22, "paths": 528}, "r²SCAN": {"forms": 14, "paths": 14, "further_tops_looked_at": 35}}, "forms": [{"form": "A", "N": {"height_A": 2.82, "neighbours_A": {"Al": [1.88, 1.88, 1.88, 1.89]}, "next_atom_beyond_those_A": 3.07, "Voronoi_volume_A3": 10.2}, "over_the_lowest_form_eV": {"r²SCAN": 0.0}}, {"form": "B", "N": {"height_A": 0.0, "neighbours_A": {"Al": [1.84, 1.91, 1.91, 1.93]}, "next_atom_beyond_those_A": 2.99, "Voronoi_volume_A3": 10.6}, "over_the_lowest_form_eV": {"r²SCAN": 0.11}}, {"form": "C", "N": {"height_A": 0.0, "neighbours_A": {"Al": [1.83, 1.91, 1.91, 1.94]}, "next_atom_beyond_those_A": 2.95, "Voronoi_volume_A3": 10.5}, "over_the_lowest_form_eV": {"r²SCAN": 0.13}}, {"form": "D", "N": {"height_A": 0.89, "neighbours_A": {"Al": [1.87, 1.89, 1.9, 1.91]}, "next_atom_beyond_those_A": 3.1, "Voronoi_volume_A3": 10.5}, "over_the_lowest_form_eV": {"r²SCAN": 0.48}}, {"form": "E", "N": {"height_A": 0.9, "neighbours_A": {"Al": [1.87, 1.88, 1.9, 1.91]}, "next_atom_beyond_those_A": 3.11, "Voronoi_volume_A3": 10.4}, "over_the_lowest_form_eV": {"r²SCAN": 0.51}}, {"form": "F", "N": {"height_A": 0.74, "neighbours_A": {"Al": [1.91, 1.95, 1.97, 2.04, 2.12]}, "next_atom_beyond_those_A": 3.03, "Voronoi_volume_A3": 10.0}, "over_the_lowest_form_eV": {"r²SCAN": 0.51}}, {"form": "G", "N": {"height_A": 1.67, "neighbours_A": {"Al": [1.85, 1.9, 1.91, 1.97], "Cu": [2.3]}, "next_atom_beyond_those_A": 2.93, "Voronoi_volume_A3": 9.5}, "over_the_lowest_form_eV": {"r²SCAN": 1.14}}, {"form": "H", "N": {"height_A": 0.0, "neighbours_A": {"Al": [1.86, 1.95, 1.95, 1.96], "Cu": [2.05]}, "next_atom_beyond_those_A": 2.89, "Voronoi_volume_A3": 9.1, "Bader_charge_e": -2.42}, "over_the_lowest_form_eV": {"r²SCAN": 1.4}}, {"form": "I", "N": {"height_A": 0.01, "neighbours_A": {"Al": [1.83, 1.86, 1.88], "Cu": [2.11, 2.12]}, "next_atom_beyond_those_A": 2.91, "Voronoi_volume_A3": 9.2, "Bader_charge_e": -2.24}, "over_the_lowest_form_eV": {"r²SCAN": 1.69}}], "main_hops": [{"hop": 1, "between_forms": ["B", "C"], "atoms_that_move_A": [["N", 0.83]], "N_at_the_top": {"height_A": 0.0, "neighbours_A": {"Al": [1.84, 1.91, 1.92, 2.25, 2.25]}, "next_atom_beyond_those_A": 3.03, "Voronoi_volume_A3": 10.4}, "top_over_its_two_ends_eV": {"r²SCAN": [0.21, 0.19]}, "top_over_the_lowest_form_eV": {"r²SCAN": 0.32}}, {"hop": 2, "between_forms": ["E", "B"], "atoms_that_move_A": [["N", 1.23]], "N_at_the_top": {"height_A": 0.44, "neighbours_A": {"Al": [1.85, 1.88, 1.9]}, "next_atom_beyond_those_A": 2.3, "Voronoi_volume_A3": 10.8}, "top_over_its_two_ends_eV": {"r²SCAN": [0.13, 0.53]}, "top_over_the_lowest_form_eV": {"r²SCAN": 0.64}}, {"hop": 3, "between_forms": ["D", "C"], "atoms_that_move_A": [["N", 1.24]], "N_at_the_top": {"height_A": 0.45, "neighbours_A": {"Al": [1.84, 1.88, 1.9]}, "next_atom_beyond_those_A": 2.31, "Voronoi_volume_A3": 10.8}, "top_over_its_two_ends_eV": {"r²SCAN": [0.2, 0.55]}, "top_over_the_lowest_form_eV": {"r²SCAN": 0.68}}, {"hop": 4, "between_forms": ["D", "E"], "atoms_that_move_A": [["N", 2.44]], "N_at_the_top": {"height_A": 0.55, "neighbours_A": {"Al": [1.86, 1.89, 1.93, 2.19, 2.24]}, "next_atom_beyond_those_A": 2.96, "Voronoi_volume_A3": 9.7, "Bader_charge_e": -2.61}, "top_over_its_two_ends_eV": {"r²SCAN": [0.85, 0.82]}, "top_over_the_lowest_form_eV": {"r²SCAN": 1.33}}, {"hop": 5, "between_forms": ["H", "I"], "atoms_that_move_A": [["N", 2.17], ["Al", 0.88]], "N_at_the_top": {"height_A": 0.33, "neighbours_A": {"Al": [1.85, 1.86, 2.08], "Cu": [2.02]}, "next_atom_beyond_those_A": 2.29, "Voronoi_volume_A3": 9.4}, "top_over_its_two_ends_eV": {"r²SCAN": [1.08, 0.8]}, "top_over_the_lowest_form_eV": {"r²SCAN": 2.48}}, {"hop": 6, "between_forms": ["A", "G"], "atoms_that_move_A": [["N", 3.21]], "N_at_the_top": {"height_A": 1.53, "neighbours_A": {"Al": [1.83, 1.85, 2.13, 2.37], "Cu": [1.99]}, "next_atom_beyond_those_A": 2.79, "Voronoi_volume_A3": 9.6}, "top": "A saddle that converged only to 0.22 eV/Å.", "top_over_its_two_ends_eV": {"r²SCAN": [2.5, 1.36]}, "top_over_the_lowest_form_eV": {"r²SCAN": 2.5}}, {"hop": 7, "between_forms": ["H", "A"], "atoms_that_move_A": [["N", 3.01]], "N_at_the_top": {"height_A": 1.35, "neighbours_A": {"Al": [1.87, 1.87, 2.08], "Cu": [1.98]}, "next_atom_beyond_those_A": 2.42, "Voronoi_volume_A3": 9.8}, "top_over_its_two_ends_eV": {"r²SCAN": [1.18, 2.58]}, "top_over_the_lowest_form_eV": {"r²SCAN": 2.58}}, {"hop": 8, "between_forms": ["I", "F"], "atoms_that_move_A": [["N", 2.34]], "N_at_the_top": {"height_A": 0.63, "neighbours_A": {"Al": [1.82, 1.83], "Cu": [1.93]}, "next_atom_beyond_those_A": 2.32, "Voronoi_volume_A3": 10.6}, "top_over_its_two_ends_eV": {"r²SCAN": [0.9, 2.08]}, "top_over_the_lowest_form_eV": {"r²SCAN": 2.59}}], "lowest_route_along_[001]": {"hops_in_a_repeat": 4, "repeat_A": {"[001]": 4.8, "[1-30]": 0.0}, "highest_hop": 4, "migration_barrier_eV": {"r²SCAN": 1.33, "PBEsol": 1.14, "RPBE": 1.13}}, "lowest_route_along_[1-30]": {"hops_in_a_repeat": 7, "repeat_A": {"[001]": 2.4, "[1-30]": 9.49}, "highest_hop": 8, "migration_barrier_eV": {"r²SCAN": 2.59, "PBEsol": 2.32, "RPBE": 2.24}}}], "result": {"in the perfect crystal": {"migration_barrier_eV": {"r²SCAN": 1.77, "PBEsol": 1.55, "RPBE": 1.49}}, "along [001]": {"migration_barrier_eV": {"r²SCAN": 1.33, "PBEsol": 1.14, "RPBE": 1.13}}, "along [1-30]": {"migration_barrier_eV": {"r²SCAN": 2.59, "PBEsol": 2.32, "RPBE": 2.24}}, "segregation_energy_eV_negative_if_bound": {"r²SCAN": -0.16, "PBEsol": -0.15, "RPBE": -0.14}, "easiest_top_over_the_lowest_state_in_the_perfect_crystal_eV": {"r²SCAN": 1.17, "PBEsol": 1.0, "RPBE": 0.98}, "easiest_direction_less_the_perfect_crystal_eV": {"r²SCAN": -0.44, "PBEsol": -0.41, "RPBE": -0.37}, "agreement": "The methods agree on the sign. In r²SCAN, PBEsol and RPBE the migration barrier is lower along the boundary. They span 0.07 eV, or 16% of the largest.", "with_the_segregation_energy_counted": {"about": "That difference plus the segregation energy is the change in the activation energy of the flux that this defect carries, while it's dilute and in equilibrium with the perfect crystal. A strongly bound one soon fills its sites, and then gains less. Another defect may carry more.", "easiest_direction_less_the_perfect_crystal_eV": {"r²SCAN": -0.6, "PBEsol": -0.56, "RPBE": -0.51}, "agreement": "The methods agree on the sign. In r²SCAN, PBEsol and RPBE that flux has a lower activation energy along the boundary. They span 0.09 eV, or 15% of the largest."}, "log10_rates": {"about": "The common logarithm of (kT/h) exp(−E/kT), per second, with that migration barrier as E. The prefactor is assumed, and entropies and correlation are left out, so it may be off by a few powers of ten. It's for a defect that is already there.", "at_100_C": {"easiest direction": {"r²SCAN": -5.1, "PBEsol": -2.5, "RPBE": -2.4, "spread": 2.7}, "perfect crystal": {"r²SCAN": -11.0, "PBEsol": -8.0, "RPBE": -7.2, "spread": 3.8}}, "at_400_C": {"easiest direction": {"r²SCAN": 3.2, "PBEsol": 4.6, "RPBE": 4.7, "spread": 1.5}, "perfect crystal": {"r²SCAN": -0.1, "PBEsol": 1.5, "RPBE": 2.0, "spread": 2.1}}}}, "structures": {"of": "N as an interstitial, at the boundary, relaxed in r²SCAN", "cell_A": [[9.5995, 0.0, 0.0], [-2.3999, 9.4891, 0.0], [0.0, 0.0, 26.7024]], "boundary_at_z_A": 13.35, "symbols": "Al Al Al Al Cu Cu Al Al Cu Cu Cu Cu Al Al Al Al Al Al Cu Cu Al Al Cu Cu Cu Cu Al Al Al Al Al Al Cu Cu Al Al Al Al Cu Cu Al Al Al Al Cu Cu Al Al Al Al Cu Cu Al Al Al Al Cu Cu Al Al Al Al Al Al Cu Cu Al Al Cu Cu Al Al Al Al Cu Cu Al Al Al Al Cu Cu Al Al Al Al Cu Cu Al Al Al Al Cu Cu Al Al Al Al Al Al Al Al Cu Cu Al Al Al Al Cu Cu Al Al Al Al Cu Cu Al Al Al Al Cu Cu Al Al Al Al Cu Cu Al Al Al Al Al Al Cu Cu Al Al Cu Cu Al Al Al Al Cu Cu Al Al Al Al Cu Cu Al Al Al Al Cu Cu Al Al Al Al Cu Cu Al Al Al Al N", "lowest_form_A": [[4.8, 6.38, 0.0], [4.8, 3.39, 0.0], [2.4, 5.23, 0.0], [2.4, 8.3, 0.0], [1.2, 1.06, 0.0], [3.6, 1.06, 0.0], [4.8, 8.8, 1.51], [2.4, 2.55, 1.64], [5.97, 4.74, 1.99], [3.63, 4.74, 1.99], [3.63, 4.74, 24.72], [5.97, 4.74, 24.72], [2.4, 2.55, 25.06], [4.8, 8.8, 25.19], [9.6, 6.38, 0.0], [9.6, 3.39, 0.0], [7.2, 5.23, 0.0], [7.2, 8.3, 0.0], [6.0, 1.06, 0.0], [8.4, 1.06, 0.0], [9.6, 8.8, 1.51], [7.2, 2.55, 1.64], [10.77, 4.74, 1.99], [8.43, 4.74, 1.99], [8.43, 4.74, 24.72], [10.77, 4.74, 24.72], [7.2, 2.55, 25.06], [9.6, 8.8, 25.19], [4.8, 0.72, 2.24], [2.4, 6.95, 2.27], [4.8, 3.11, 3.51], [4.8, 6.3, 3.61], [6.0, 8.56, 3.78], [3.6, 8.56, 3.78], [2.4, 1.3, 4.07], [2.4, 4.5, 4.21], [2.39, 6.93, 5.37], [4.8, 0.6, 5.45], [1.2, 2.83, 5.72], [3.6, 2.83, 5.72], [4.79, 5.08, 5.99], [4.79, 8.29, 6.04], [2.39, 1.2, 7.28], [2.39, 4.41, 7.34], [3.58, 6.66, 7.61], [5.98, 6.65, 7.6], [2.38, 8.89, 7.87], [4.79, 2.55, 7.96], [4.78, 4.99, 9.12], [4.78, 8.18, 9.26], [3.58, 0.92, 9.54], [1.18, 0.93, 9.53], [2.38, 3.18, 9.72], [2.38, 6.37, 9.82], [4.78, 2.54, 11.06], [2.38, 8.76, 11.1], [3.55, 4.75, 11.35], [1.21, 4.75, 11.34], [4.78, 6.93, 11.7], [2.4, 0.71, 11.8], [2.38, 3.14, 13.28], [2.39, 6.1, 13.33], [4.79, 4.25, 13.34], [4.8, 1.19, 13.33], [6.0, 8.41, 13.35], [3.58, 8.43, 13.33], [2.42, 0.81, 14.8], [4.75, 6.93, 14.98], [1.18, 4.76, 15.34], [3.54, 4.74, 15.31], [2.38, 8.75, 15.58], [4.77, 2.54, 15.62], [2.38, 6.37, 16.86], [2.38, 3.21, 16.97], [1.18, 1.0, 17.18], [3.56, 0.9, 17.12], [4.76, 8.17, 17.41], [4.75, 4.99, 17.56], [4.77, 2.54, 18.72], [2.39, 8.89, 18.81], [5.99, 6.66, 19.06], [3.58, 6.66, 19.08], [2.38, 4.42, 19.37], [2.38, 1.2, 19.41], [4.78, 8.27, 20.65], [4.79, 5.08, 20.69], [3.59, 2.83, 20.96], [1.2, 2.83, 20.98], [4.79, 0.59, 21.24], [2.38, 6.93, 21.31], [2.4, 4.5, 22.49], [2.4, 1.31, 22.63], [3.6, 8.56, 22.91], [5.98, 8.56, 22.92], [4.79, 6.3, 23.08], [4.79, 3.11, 23.19], [2.4, 6.95, 24.43], [4.8, 0.73, 24.45], [9.6, 0.72, 2.24], [7.2, 6.94, 2.27], [9.6, 3.11, 3.51], [9.6, 6.3, 3.62], [10.8, 8.56, 3.78], [8.4, 8.56, 3.78], [7.2, 1.3, 4.07], [7.2, 4.5, 4.21], [7.19, 6.94, 5.37], [9.6, 0.6, 5.46], [6.0, 2.83, 5.72], [8.39, 2.83, 5.72], [9.59, 5.07, 5.99], [9.59, 8.29, 6.04], [7.19, 1.2, 7.28], [7.19, 4.41, 7.33], [8.38, 6.66, 7.6], [10.78, 6.65, 7.6], [7.18, 8.89, 7.87], [9.59, 2.56, 7.95], [9.58, 4.99, 9.11], [9.58, 8.18, 9.25], [8.38, 0.93, 9.54], [5.98, 0.92, 9.54], [7.18, 3.18, 9.71], [7.18, 6.36, 9.81], [9.57, 2.55, 11.04], [7.16, 8.76, 11.05], [8.35, 4.74, 11.33], [6.0, 4.74, 11.34], [9.6, 6.93, 11.69], [7.18, 0.67, 11.82], [7.19, 3.08, 13.27], [7.15, 6.07, 13.3], [9.57, 4.28, 13.33], [9.57, 1.19, 13.3], [10.77, 8.45, 13.36], [8.38, 8.47, 13.23], [7.18, 0.69, 14.85], [9.53, 6.87, 14.85], [6.0, 4.77, 15.34], [8.33, 4.61, 15.31], [7.22, 8.88, 15.53], [9.59, 2.5, 15.6], [7.22, 6.26, 16.91], [7.18, 3.16, 16.98], [5.98, 0.92, 17.13], [8.38, 0.88, 17.15], [9.52, 8.22, 17.52], [9.61, 4.9, 17.61], [9.57, 2.52, 18.77], [7.14, 8.93, 18.92], [10.76, 6.66, 19.06], [8.38, 6.62, 19.16], [7.19, 4.4, 19.36], [7.17, 1.19, 19.4], [9.58, 8.29, 20.66], [9.59, 5.06, 20.72], [8.38, 2.82, 20.99], [5.99, 2.83, 20.96], [9.59, 0.61, 21.29], [7.17, 6.93, 21.35], [7.19, 4.49, 22.5], [7.18, 1.3, 22.64], [8.4, 8.56, 22.93], [10.79, 8.56, 22.91], [9.6, 6.3, 23.09], [9.6, 3.12, 23.19], [7.2, 6.94, 24.43], [9.6, 0.73, 24.46], [-1.22, 7.55, 16.17]], "top_of_the_easiest_route_A": [[4.8, 6.38, 0.0], [4.8, 3.39, 0.0], [2.4, 5.23, 0.0], [2.4, 8.3, 0.0], [1.2, 1.06, 0.0], [3.6, 1.06, 0.0], [4.8, 8.8, 1.51], [2.4, 2.55, 1.64], [5.97, 4.74, 1.99], [3.63, 4.74, 1.99], [3.63, 4.74, 24.72], [5.97, 4.74, 24.72], [2.4, 2.55, 25.06], [4.8, 8.8, 25.19], [9.6, 6.38, 0.0], [9.6, 3.39, 0.0], [7.2, 5.23, 0.0], [7.2, 8.3, 0.0], [6.0, 1.06, 0.0], [8.4, 1.06, 0.0], [9.6, 8.8, 1.51], [7.2, 2.55, 1.64], [10.77, 4.74, 1.99], [8.43, 4.74, 1.99], [8.43, 4.74, 24.72], [10.77, 4.74, 24.72], [7.2, 2.55, 25.06], [9.6, 8.8, 25.19], [4.8, 0.72, 2.24], [2.4, 6.94, 2.27], [4.8, 3.11, 3.51], [4.8, 6.29, 3.62], [5.99, 8.55, 3.78], [3.6, 8.55, 3.78], [2.4, 1.29, 4.07], [2.4, 4.48, 4.21], [2.39, 6.91, 5.37], [4.79, 0.57, 5.46], [1.19, 2.81, 5.72], [3.59, 2.81, 5.72], [4.78, 5.05, 5.99], [4.79, 8.25, 6.04], [2.39, 1.17, 7.27], [2.39, 4.38, 7.34], [3.58, 6.62, 7.62], [5.97, 6.61, 7.61], [2.38, 8.86, 7.87], [4.78, 2.52, 7.95], [4.77, 4.95, 9.14], [4.77, 8.13, 9.27], [3.57, 0.89, 9.54], [1.18, 0.87, 9.5], [2.4, 3.16, 9.71], [2.37, 6.32, 9.83], [4.77, 2.48, 11.04], [2.37, 8.72, 11.09], [3.55, 4.68, 11.4], [1.2, 4.7, 11.36], [4.77, 6.87, 11.7], [2.36, 0.66, 11.8], [2.1, 3.04, 13.29], [2.4, 6.04, 13.35], [4.77, 3.94, 13.36], [4.78, 1.13, 13.35], [5.97, 8.37, 13.34], [3.57, 8.38, 13.34], [2.42, 0.61, 14.87], [4.77, 6.9, 15.0], [1.21, 4.94, 15.47], [3.54, 4.71, 15.3], [2.37, 8.77, 15.6], [4.78, 2.52, 15.67], [2.44, 6.44, 16.94], [2.4, 3.22, 16.98], [1.18, 0.98, 17.1], [3.58, 0.94, 17.17], [4.78, 8.2, 17.43], [4.78, 5.01, 17.57], [4.79, 2.58, 18.74], [2.39, 8.92, 18.84], [5.98, 6.68, 19.11], [3.59, 6.68, 19.12], [2.39, 4.44, 19.36], [2.37, 1.23, 19.4], [4.79, 8.32, 20.66], [4.79, 5.1, 20.72], [3.59, 2.85, 20.97], [1.2, 2.85, 20.97], [4.8, 0.62, 21.26], [2.39, 6.96, 21.35], [2.4, 4.51, 22.49], [2.39, 1.32, 22.62], [3.6, 8.58, 22.92], [5.99, 8.58, 22.92], [4.8, 6.32, 23.1], [4.8, 3.12, 23.18], [2.4, 6.95, 24.43], [4.8, 0.74, 24.46], [9.6, 0.72, 2.24], [7.2, 6.94, 2.27], [9.59, 3.11, 3.51], [9.6, 6.29, 3.62], [10.79, 8.55, 3.79], [8.4, 8.55, 3.78], [7.2, 1.29, 4.07], [7.2, 4.48, 4.21], [7.19, 6.92, 5.37], [9.59, 0.57, 5.45], [5.99, 2.81, 5.72], [8.39, 2.81, 5.73], [9.58, 5.05, 5.99], [9.59, 8.26, 6.04], [7.18, 1.17, 7.27], [7.18, 4.38, 7.34], [8.38, 6.61, 7.6], [10.78, 6.62, 7.6], [7.17, 8.84, 7.85], [9.58, 2.52, 7.95], [9.58, 4.97, 9.13], [9.57, 8.16, 9.22], [8.37, 0.87, 9.5], [5.98, 0.88, 9.55], [7.15, 3.15, 9.71], [7.17, 6.3, 9.82], [9.57, 2.55, 10.9], [7.17, 8.69, 11.04], [8.34, 4.7, 11.36], [5.99, 4.68, 11.39], [9.58, 6.93, 11.62], [7.18, 0.66, 11.82], [7.46, 3.04, 13.34], [7.14, 6.04, 13.35], [9.57, 4.63, 13.43], [9.57, 1.03, 13.2], [10.77, 8.4, 13.32], [8.37, 8.37, 13.32], [7.12, 0.61, 14.87], [9.56, 7.06, 15.07], [6.0, 4.72, 15.3], [8.33, 4.94, 15.48], [7.17, 8.8, 15.58], [9.57, 2.73, 15.79], [7.12, 6.47, 16.92], [7.15, 3.22, 16.98], [5.98, 0.93, 17.17], [8.37, 0.97, 17.1], [9.57, 8.26, 17.52], [9.57, 5.05, 17.64], [9.59, 2.58, 18.75], [7.16, 8.94, 18.8], [10.78, 6.7, 19.13], [8.38, 6.71, 19.12], [7.18, 4.44, 19.36], [7.19, 1.22, 19.4], [9.59, 8.33, 20.68], [9.58, 5.1, 20.71], [8.39, 2.85, 20.97], [6.0, 2.85, 20.97], [9.6, 0.61, 21.24], [7.18, 6.95, 21.35], [7.2, 4.51, 22.49], [7.2, 1.32, 22.62], [8.4, 8.58, 22.92], [10.79, 8.58, 22.93], [9.6, 6.32, 23.09], [9.6, 3.12, 23.18], [7.2, 6.95, 24.43], [9.6, 0.74, 24.46], [9.56, 2.75, 13.9]]}, "run_times": ["search for forms and paths on the learned potential PET-MAD (169 atoms): 6,437 s on 16 vCPUs (Intel Xeon).", "r²SCAN relaxations of forms, paths and saddles in the DFT code, 55 runs (97 to 169 atoms): 185 to 9,346 s each on 8 vCPUs (AMD EPYC, AMD EPYC 9755, Intel Xeon).", "search for forms and paths on the learned potential PET-MAD, 17 runs (97 to 169 atoms): 3 to 4,060 s each on 8 vCPUs (AMD EPYC, Intel Xeon).", "r²SCAN single point, with a search for lower electronic states, in the DFT code, 18 runs (168 to 169 atoms): 35 to 57 s each on one H100.", "PBEsol stresses of the perfect crystal, for its lattice, in the DFT code (6 atoms): 51 s on 16 vCPUs (AMD EPYC).", "PBEsol single point, with a search for lower electronic states, in the DFT code, 5 runs (168 to 169 atoms): 20 to 35 s each on one H100.", "RPBE stresses of the perfect crystal, for its lattice, in the DFT code (6 atoms): 49 s on 16 vCPUs (AMD EPYC).", "RPBE single point, with a search for lower electronic states, in the DFT code, 5 runs (168 to 169 atoms): 21 to 29 s each on one H100.", "r²SCAN single point, with a search for lower electronic states, in the DFT code, 3 runs (96 to 97 atoms): 465 to 749 s each on 8 vCPUs (AMD EPYC, AMD EPYC 9755, Intel Xeon).", "PBEsol single point, with a search for lower electronic states, in the DFT code, 3 runs (96 to 97 atoms): 169 to 261 s each on 8 vCPUs (AMD EPYC).", "RPBE single point, with a search for lower electronic states, in the DFT code, 3 runs (96 to 97 atoms): 230 to 461 s each on 8 vCPUs (AMD EPYC, Intel Xeon)."]}